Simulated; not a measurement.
{"series": "The ideal strength of C49 crystals in shear on (0 1 0) along [1 0 0]", "what_changes": "the crystal", "about": "These values are gathered from the members' own records, and the series may have further members that aren't given here. A pair of members is compared in the methods that have both. The methods disagree on it if two put it in opposite orders, each by more than any stated margin, and it's otherwise too close to tell if one is within that margin. Signs are counted likewise. A percentage is null where the mean size is within the margin. Agreement between methods doesn't show that they're right.", "quantities": [{"quantity": "the peak stress, in GPa", "methods_and_checks": ["The ideal strength is the first peak of the true stress against the engineering strain, along a path that keeps the cell's periodicity and the symmetry that the load leaves. It is an upper bound for a crystal with no defects, and real ones usually fail far below it. Each functional followed its own path in VASP 6.6.1 (a patched build). On the cases calculated so far, the main method missed its check against published measurements, most of them taken from abstracts or at second hand: a crystal's lowest limit in shear differed from the stress at an indenter's first pop-in by 38% (1.9 GPa) at the median of 22 crystals, and was the higher in 12, and the order was right in 83% of the pairs whose measurements differ by over 30%."], "members": [{"member": "C49 TiSi2", "note": "In r²SCAN the path becomes unstable at about 19.8% strain and 16.8 GPa, which is 98% of its highest stress, by a long elastic wave that runs along about (-1, 0, 0.1) in x, y and z and moves the atoms along (0.5, 0, 0.9). Beyond that the crystal would leave this path. It may fail there, or turn into a less symmetric form that carries more, which wasn't followed.", "r2SCAN": 17.1, "PBEsol": 17.3, "RPBE": 14.8}, {"member": "C49 ZrSi2", "r2SCAN": 15.5, "PBEsol": 15.8, "RPBE": 13.7}, {"member": "C49 HfSi2", "r2SCAN": 15.8, "PBEsol": 15.8, "RPBE": 13.9}], "agreement": {"margin": 0.2, "all methods": {"on_each_member's_sign": {"agree": 3, "disagree": 0}, "on_each_pair's_order": {"agree": 2, "disagree": 0, "too_close_to_tell": 1}}, "PBEsol against r2SCAN": {"on_each_member's_sign": {"agree": 3, "disagree": 0}, "on_each_pair's_order": {"agree": 2, "disagree": 0, "too_close_to_tell": 1}, "mean_difference": 0.167, "mean_absolute_difference_as_percent_of_the_mean_size": 1.0, "mean_absolute_difference_in_changes_between_members_as_percent_of_their_mean_size": 18.8}, "RPBE against r2SCAN": {"on_each_member's_sign": {"agree": 3, "disagree": 0}, "on_each_pair's_order": {"agree": 2, "disagree": 0, "too_close_to_tell": 1}, "mean_difference": -2.0, "mean_absolute_difference_as_percent_of_the_mean_size": 12.4, "mean_absolute_difference_in_changes_between_members_as_percent_of_their_mean_size": 31.2}}}, {"quantity": "the strain at the peak, in per cent", "methods_and_checks": ["The ideal strength is the first peak of the true stress against the engineering strain, along a path that keeps the cell's periodicity and the symmetry that the load leaves. It is an upper bound for a crystal with no defects, and real ones usually fail far below it. Each functional followed its own path in VASP 6.6.1 (a patched build). On the cases calculated so far, the main method missed its check against published measurements, most of them taken from abstracts or at second hand: a crystal's lowest limit in shear differed from the stress at an indenter's first pop-in by 38% (1.9 GPa) at the median of 22 crystals, and was the higher in 12, and the order was right in 83% of the pairs whose measurements differ by over 30%."], "members": [{"member": "C49 TiSi2", "note": "In r²SCAN the path becomes unstable at about 19.8% strain and 16.8 GPa, which is 98% of its highest stress, by a long elastic wave that runs along about (-1, 0, 0.1) in x, y and z and moves the atoms along (0.5, 0, 0.9). Beyond that the crystal would leave this path. It may fail there, or turn into a less symmetric form that carries more, which wasn't followed.", "r2SCAN": 21.0, "PBEsol": 22.8, "RPBE": 21.0}, {"member": "C49 ZrSi2", "r2SCAN": 19.2, "PBEsol": 18.5, "RPBE": 17.5}, {"member": "C49 HfSi2", "r2SCAN": 21.0, "PBEsol": 19.4, "RPBE": 21.0}], "agreement": {"margin": 2.0, "all methods": {"on_each_member's_sign": {"agree": 3, "disagree": 0}, "on_each_pair's_order": {"agree": 0, "disagree": 0, "too_close_to_tell": 3}}, "PBEsol against r2SCAN": {"on_each_member's_sign": {"agree": 3, "disagree": 0}, "on_each_pair's_order": {"agree": 0, "disagree": 0, "too_close_to_tell": 3}, "mean_difference": -0.167, "mean_absolute_difference_as_percent_of_the_mean_size": 6.7, "mean_absolute_difference_in_changes_between_members_as_percent_of_their_mean_size": null}, "RPBE against r2SCAN": {"on_each_member's_sign": {"agree": 3, "disagree": 0}, "on_each_pair's_order": {"agree": 0, "disagree": 0, "too_close_to_tell": 3}, "mean_difference": -0.567, "mean_absolute_difference_as_percent_of_the_mean_size": 2.8, "mean_absolute_difference_in_changes_between_members_as_percent_of_their_mean_size": null}}}]}